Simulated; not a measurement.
{"subject": "Diffusion of O in place of N, with one N vacancy, along the Σ11 (113)[1-10] symmetric tilt boundary of TiN (rock salt)", "series": ["Vacancies, alone or with a guest, diffusing along the Σ11 (113)[1-10] symmetric tilt boundary of TiN (rock salt), in which the moving element changes", "Diffusion of O in place of N, with one N vacancy, along grain boundaries of TiN (rock salt), in which the boundary changes"], "method": "Plane-wave PAW r²SCAN, at a cutoff of 540 eV, with no spin–orbit coupling, zero-point energy, tunnelling or entropy. The periodic cell has 200 sites and one defect, 9.0 Å from its images. Its size is fixed, as are the atoms at its second boundary, 13.8 Å away. The perfect crystal's cell has 128 sites, and meshes that are about as dense. A learned potential proposed the defect's forms and the hops between them, some of several atoms at once, within about 4.5 Å of the boundary. An optimiser of ours then relaxed on r²SCAN's forces the forms that might be lowest, and the forms and saddles of the lowest routes, aiming at 0.03 eV/Å, on 6 k-points and with a Gaussian smearing of 0.25 eV. Those runs had no spin. Hops in which atoms pass from site to site in a ring round the cell were left out. Each relaxed hop was traced from end to end, in steps that move no atom by more than about 1 Å, so a short one may have no points but its ends and its top. No frequencies were calculated. Each energy is a single point on 27 k-points, with a search for lower electronic states, extrapolated from a smearing of 0.15 eV. There the program solves a few k-points and interpolates to the rest, and the search's trials take a coarser mesh. The other methods are such single points on r²SCAN's deciding structures, on 27 k-points, scaled to their own volume of TiN: PBEsol (510 eV, lengths × 0.9931) and RPBE (510 eV, lengths × 1.01). Lengths, charges and moments are r²SCAN's. A route is a chain of hops that carries O on without end, at least partly along the named direction, and its migration barrier is its highest point over that defect's lowest form. A guest and its vacancy or extra atom travel together, within about half the cell's width, so routes on which they part are left out. Of the host's atoms only N was sent from site to site, so forms and routes with antisites weren't sought, though any that turned up count. They could raise or lower the barrier. Each migration barrier counts from the lowest state in its own cell, so where the boundary binds the mover it can have a higher one than the crystal and still carry more.", "known_errors": "In random cases without a gap, a second search, twice as hard and on another potential, changed the easiest direction's value by 0.03 eV on average (2% of the mean value), and by over 0.1 eV in 4 of 32, and the other direction's by 0.02 eV on average (1% of the mean value), and by over 0.1 eV in 3 of 32. In tests, mostly of metals' grain boundaries, a new search in a cell of about twice the area changed the easiest direction's value by 0.15 eV on average (8% of the mean value), and by over 0.1 eV in 7 of 12, and the other direction's by 0.13 eV on average (6% of the mean value), and by over 0.1 eV in 3 of 11. One ordered boundary or interface at 0 K isn't a real one, which is more disordered and has many routes.", "lab_check": "Too few measurements could be compared to pass or fail our migration barriers in conducting compounds. The mean error of r²SCAN was 1.56 eV for 3 loosely measured activation energies of guests in films of TiN (205% of their size, with all of ours too high). Such measurements disagree widely, and a film may have open gaps between its grains.", "clean_boundary": {"method": "r²SCAN", "crystal": "rock salt", "sigma": 11, "disorientation_deg": 50.48, "energy_J_m2": 2.696, "excess_volume_A": 1.03, "roomiest_hole_radius_A": 2.31, "roomiest_hole_radius_in_the_bulk_A": 1.83, "repeat_in_coincidence_cells": 1, "found_by": "A search of 621 trials on interatomic potentials, ranked by the learned PET-MAD, varied the grains' slide, the boundary's number of atoms and its repeat, at the crystal's composition. r²SCAN relaxed the lowest candidates, and this is the lowest of those that ended soundly, or the simplest that ties with it."}, "in_the_perfect_crystal": [{"defect": "O in place of N, with one N vacancy", "searched": {"PET-MAD": {"starts": 20, "forms": 9, "paths": 31}, "r²SCAN": {"forms": 6, "paths": 2}}, "forms": [{"form": "A", "O": {"neighbours_A": {"Ti": [2.2, 2.21, 2.21, 2.21, 2.21, 2.21]}, "next_atom_beyond_those_A": 2.98, "Voronoi_volume_A3": 10.6, "from_the_nearest_N_site_A": 0.0}, "emptiest_N_site_before_it_was_emptied": {"neighbours_A": {"Ti": [2.12, 2.12, 2.12, 2.12, 2.12, 2.12]}, "next_atom_beyond_those_A": 2.99, "Voronoi_volume_A3": 9.5}, "nearest_atom_to_that_site_now_A": 2.19, "O_to_that_A": 5.18, "over_the_lowest_form_eV": {"r²SCAN": 0.0}}, {"form": "B", "O": {"neighbours_A": {"Ti": [2.2, 2.2, 2.2, 2.2, 2.21, 2.21]}, "next_atom_beyond_those_A": 2.97, "Voronoi_volume_A3": 10.6, "from_the_nearest_N_site_A": 0.0}, "emptiest_N_site_before_it_was_emptied": {"neighbours_A": {"Ti": [2.12, 2.12, 2.12, 2.12, 2.12, 2.12]}, "next_atom_beyond_those_A": 2.99, "Voronoi_volume_A3": 9.5}, "nearest_atom_to_that_site_now_A": 2.18, "O_to_that_A": 5.99, "over_the_lowest_form_eV": {"r²SCAN": 0.02}}, {"form": "C", "O": {"neighbours_A": {"Ti": [2.18, 2.18, 2.2, 2.2, 2.21, 2.21]}, "next_atom_beyond_those_A": 2.97, "Voronoi_volume_A3": 10.5, "from_the_nearest_N_site_A": 0.0}, "emptiest_N_site_before_it_was_emptied": {"neighbours_A": {"Ti": [2.12, 2.12, 2.12, 2.12, 2.12, 2.12]}, "next_atom_beyond_those_A": 2.99, "Voronoi_volume_A3": 9.5}, "nearest_atom_to_that_site_now_A": 2.18, "O_to_that_A": 2.99, "over_the_lowest_form_eV": {"r²SCAN": 0.1}}, {"form": "D", "O": {"neighbours_A": {"Ti": [1.84, 1.84, 2.06, 2.06], "N": [2.32, 2.32]}, "next_atom_beyond_those_A": 3.03, "Voronoi_volume_A3": 10.5, "from_the_nearest_N_site_A": 1.59, "Bader_charge_e": -1.33}, "emptiest_N_site_before_it_was_emptied": {"neighbours_A": {"Ti": [2.12, 2.12, 2.12, 2.12, 2.12, 2.12]}, "next_atom_beyond_those_A": 2.99, "Voronoi_volume_A3": 9.5}, "nearest_atom_to_that_site_now_A": 1.6, "O_to_that_A": 1.6, "over_the_lowest_form_eV": {"r²SCAN": 2.69}}], "main_hops": [{"hop": 1, "between_forms": ["D", "C"], "atoms_that_move_A": [["O", 1.59]], "O_at_the_top": {"neighbours_A": {"Ti": [1.84, 1.84, 2.05, 2.29], "N": [2.39, 2.39]}, "next_atom_beyond_those_A": 2.9, "Voronoi_volume_A3": 10.8, "Bader_charge_e": -1.34}, "top_over_its_two_ends_eV": {"r²SCAN": [0.06, 2.65]}, "top_over_the_lowest_form_eV": {"r²SCAN": 2.75}}, {"hop": 2, "between_forms": ["C", "C"], "atoms_that_move_A": [["N", 2.95]], "N_at_the_top": {"neighbours_A": {"Ti": [1.82, 1.85, 1.99, 2.17]}, "next_atom_beyond_those_A": 2.38, "Voronoi_volume_A3": 10.5, "Bader_charge_e": -1.62}, "top_over_its_two_ends_eV": {"r²SCAN": [3.31, 3.31]}, "top_over_the_lowest_form_eV": {"r²SCAN": 3.41}}], "lowest_route_in_any_direction": {"hops_in_a_repeat": 5, "repeat_A": 3.0, "highest_hop": 2, "migration_barrier_eV": {"r²SCAN": 3.41, "PBEsol": 3.36, "RPBE": 3.01}}}], "at_the_boundary": [{"defect": "O in place of N, with one N vacancy", "searched": {"PET-MAD": {"starts": 110, "forms": 129, "paths": 1133}, "r²SCAN": {"forms": 21, "paths": 14, "further_tops_looked_at": 15}}, "forms": [{"form": "A", "O": {"height_A": 0.86, "neighbours_A": {"Ti": [1.91, 2.08, 2.1, 2.1]}, "next_atom_beyond_those_A": 2.81, "Voronoi_volume_A3": 13.1, "from_the_nearest_N_site_A": 0.02}, "emptiest_N_site_before_it_was_emptied": {"height_A": 0.85, "neighbours_A": {"Ti": [1.88, 2.03, 2.05, 2.05]}, "next_atom_beyond_those_A": 2.84, "Voronoi_volume_A3": 12.9}, "nearest_atom_to_that_site_now_A": 1.9, "O_to_that_A": 5.17, "over_the_lowest_form_eV": {"r²SCAN": 0.0}}, {"form": "B", "O": {"height_A": 0.86, "neighbours_A": {"Ti": [1.92, 2.09, 2.1, 2.1]}, "next_atom_beyond_those_A": 2.82, "Voronoi_volume_A3": 13.3, "from_the_nearest_N_site_A": 0.03, "Bader_charge_e": -1.36}, "emptiest_N_site_before_it_was_emptied": {"height_A": 4.12, "neighbours_A": {"Ti": [2.01, 2.12, 2.13, 2.13, 2.15, 2.15]}, "next_atom_beyond_those_A": 2.99, "Voronoi_volume_A3": 9.4}, "nearest_atom_to_that_site_now_A": 2.17, "O_to_that_A": 5.31, "over_the_lowest_form_eV": {"r²SCAN": 0.06}}, {"form": "C", "O": {"height_A": 0.87, "neighbours_A": {"Ti": [1.91, 2.06, 2.09, 2.11]}, "next_atom_beyond_those_A": 2.82, "Voronoi_volume_A3": 13.8, "from_the_nearest_N_site_A": 0.03, "Bader_charge_e": -1.37}, "emptiest_N_site_before_it_was_emptied": {"height_A": 2.03, "neighbours_A": {"Ti": [2.06, 2.06, 2.07, 2.07, 2.14]}, "next_atom_beyond_those_A": 2.84, "Voronoi_volume_A3": 12.1}, "nearest_atom_to_that_site_now_A": 2.17, "O_to_that_A": 3.04, "over_the_lowest_form_eV": {"r²SCAN": 0.07}}, {"form": "D", "O": {"height_A": 2.06, "neighbours_A": {"Ti": [2.1, 2.13, 2.15, 2.17, 2.18]}, "next_atom_beyond_those_A": 2.81, "Voronoi_volume_A3": 13.3, "from_the_nearest_N_site_A": 0.04}, "emptiest_N_site_before_it_was_emptied": {"height_A": 0.85, "neighbours_A": {"Ti": [1.88, 2.03, 2.05, 2.05]}, "next_atom_beyond_those_A": 2.84, "Voronoi_volume_A3": 12.9}, "nearest_atom_to_that_site_now_A": 1.91, "O_to_that_A": 3.04, "over_the_lowest_form_eV": {"r²SCAN": 0.6}}, {"form": "E", "O": {"height_A": 2.06, "neighbours_A": {"Ti": [2.12, 2.13, 2.13, 2.15, 2.17]}, "next_atom_beyond_those_A": 2.81, "Voronoi_volume_A3": 12.6, "from_the_nearest_N_site_A": 0.04, "Bader_charge_e": -1.4}, "emptiest_N_site_before_it_was_emptied": {"height_A": 0.85, "neighbours_A": {"Ti": [1.88, 2.03, 2.05, 2.05]}, "next_atom_beyond_those_A": 2.84, "Voronoi_volume_A3": 12.9}, "nearest_atom_to_that_site_now_A": 1.9, "O_to_that_A": 4.14, "over_the_lowest_form_eV": {"r²SCAN": 0.65}}, {"form": "F", "O": {"height_A": 2.05, "neighbours_A": {"Ti": [2.1, 2.11, 2.14, 2.15, 2.16]}, "next_atom_beyond_those_A": 2.83, "Voronoi_volume_A3": 12.5, "from_the_nearest_N_site_A": 0.04, "Bader_charge_e": -1.42}, "emptiest_N_site_before_it_was_emptied": {"height_A": 2.03, "neighbours_A": {"Ti": [2.06, 2.06, 2.07, 2.07, 2.14]}, "next_atom_beyond_those_A": 2.84, "Voronoi_volume_A3": 12.1}, "nearest_atom_to_that_site_now_A": 2.16, "O_to_that_A": 2.97, "over_the_lowest_form_eV": {"r²SCAN": 0.66}}, {"form": "G", "O": {"height_A": 0.48, "neighbours_A": {"Ti": [1.96, 2.05, 2.09]}, "next_atom_beyond_those_A": 2.58, "Voronoi_volume_A3": 15.2, "from_the_nearest_N_site_A": 1.61, "Bader_charge_e": -1.32}, "emptiest_N_site_before_it_was_emptied": {"height_A": 2.03, "neighbours_A": {"Ti": [2.06, 2.06, 2.07, 2.07, 2.14]}, "next_atom_beyond_those_A": 2.84, "Voronoi_volume_A3": 12.1}, "nearest_atom_to_that_site_now_A": 2.06, "O_to_that_A": 2.13, "over_the_lowest_form_eV": {"r²SCAN": 1.62}}], "main_hops": [{"hop": 1, "between_forms": ["C", "A"], "atoms_that_move_A": [["N", 2.67]], "N_at_the_top": {"height_A": 0.96, "neighbours_A": {"Ti": [1.85, 1.85]}, "next_atom_beyond_those_A": 2.57, "Voronoi_volume_A3": 15.0, "Bader_charge_e": -1.66}, "top_over_its_two_ends_eV": {"r²SCAN": [2.07, 2.14]}, "top_over_the_lowest_form_eV": {"r²SCAN": 2.14}}, {"hop": 2, "between_forms": ["G", "D"], "atoms_that_move_A": [["O", 2.14]], "O_at_the_top": {"height_A": 1.0, "neighbours_A": {"Ti": [1.92, 2.0]}, "next_atom_beyond_those_A": 2.67, "Voronoi_volume_A3": 16.0, "Bader_charge_e": -1.29}, "top_over_its_two_ends_eV": {"r²SCAN": [0.55, 1.57]}, "top_over_the_lowest_form_eV": {"r²SCAN": 2.17}}, {"hop": 3, "between_forms": ["D", "F"], "atoms_that_move_A": [["N", 2.97]], "N_at_the_top": {"height_A": 0.95, "neighbours_A": {"Ti": [1.9, 1.99]}, "next_atom_beyond_those_A": 2.68, "Voronoi_volume_A3": 15.4, "Bader_charge_e": -1.57}, "top_over_its_two_ends_eV": {"r²SCAN": [2.21, 2.15]}, "top_over_the_lowest_form_eV": {"r²SCAN": 2.8}}, {"hop": 4, "between_forms": ["F", "E"], "atoms_that_move_A": [["N", 2.66]], "N_at_the_top": {"height_A": 0.95, "neighbours_A": {"Ti": [1.83, 1.86]}, "next_atom_beyond_those_A": 2.59, "Voronoi_volume_A3": 14.9, "Bader_charge_e": -1.66}, "top_over_its_two_ends_eV": {"r²SCAN": [2.17, 2.17]}, "top_over_the_lowest_form_eV": {"r²SCAN": 2.83}}], "lowest_route_along_[1-10]": {"hops_in_a_repeat": 8, "repeat_A": {"[1-10]": 2.99, "[33-2]": 0.0}, "highest_hop": 2, "migration_barrier_eV": {"r²SCAN": 2.17, "PBEsol": 2.1, "RPBE": 1.93}}, "lowest_route_along_[33-2]": {"hops_in_a_repeat": 11, "repeat_A": {"[1-10]": 1.5, "[33-2]": 4.96}, "highest_hop": 4, "migration_barrier_eV": {"r²SCAN": 2.83, "PBEsol": 2.77, "RPBE": 2.67}}}], "result": {"in the perfect crystal": {"migration_barrier_eV": {"r²SCAN": 3.41, "PBEsol": 3.36, "RPBE": 3.01}}, "along [1-10]": {"migration_barrier_eV": {"r²SCAN": 2.17, "PBEsol": 2.1, "RPBE": 1.93}}, "along [33-2]": {"migration_barrier_eV": {"r²SCAN": 2.83, "PBEsol": 2.77, "RPBE": 2.67}}, "segregation_energy_eV_negative_if_bound": {"r²SCAN": -0.89, "PBEsol": -0.97, "RPBE": -0.65}, "easiest_top_over_the_lowest_state_in_the_perfect_crystal_eV": {"r²SCAN": 1.28, "PBEsol": 1.14, "RPBE": 1.27}, "easiest_direction_less_the_perfect_crystal_eV": {"r²SCAN": -1.23, "PBEsol": -1.26, "RPBE": -1.08}, "agreement": "The methods agree on the sign. In r²SCAN, PBEsol and RPBE the migration barrier is lower along the boundary. They span 0.18 eV, or 14% of the largest.", "with_the_segregation_energy_counted": {"about": "That difference plus the segregation energy is the change in the activation energy of the flux that this defect carries, while it's dilute and in equilibrium with the perfect crystal. A strongly bound one soon fills its sites, and then gains less. Another defect may carry more.", "easiest_direction_less_the_perfect_crystal_eV": {"r²SCAN": -2.13, "PBEsol": -2.23, "RPBE": -1.74}, "agreement": "The methods agree on the sign. In r²SCAN, PBEsol and RPBE that flux has a lower activation energy along the boundary. They span 0.49 eV, or 22% of the largest."}, "log10_rates": {"about": "The common logarithm of (kT/h) exp(−E/kT), per second, with that migration barrier as E. The prefactor is assumed, and entropies and correlation are left out, so it may be off by a few powers of ten. It's for a defect that is already there.", "at_100_C": {"easiest direction": {"r²SCAN": -16.4, "PBEsol": -15.5, "RPBE": -13.2, "spread": 3.2}, "perfect crystal": {"r²SCAN": -33.2, "PBEsol": -32.5, "RPBE": -27.8, "spread": 5.4}}, "at_400_C": {"easiest direction": {"r²SCAN": -3.1, "PBEsol": -2.6, "RPBE": -1.3, "spread": 1.8}, "perfect crystal": {"r²SCAN": -12.4, "PBEsol": -12.0, "RPBE": -9.4, "spread": 3.0}}}}, "structures": {"of": "O in place of N, with one N vacancy, at the boundary, relaxed in r²SCAN", "cell_A": [[7.4815, -4.9627, 0.0], [7.4815, 4.9627, 0.0], [0.0, 0.0, 27.5795]], "boundary_at_z_A": 13.79, "symbols": "Ti Ti Ti Ti Ti Ti Ti Ti Ti Ti N N N N N N N N N N Ti Ti Ti Ti Ti Ti Ti Ti Ti Ti Ti Ti Ti Ti Ti Ti Ti Ti Ti Ti Ti Ti Ti Ti Ti Ti Ti Ti Ti Ti Ti Ti Ti Ti Ti Ti Ti Ti Ti Ti Ti Ti Ti Ti Ti Ti Ti Ti Ti Ti Ti Ti Ti Ti Ti Ti Ti Ti Ti Ti Ti Ti Ti Ti Ti Ti Ti Ti Ti Ti Ti Ti Ti Ti Ti Ti Ti Ti Ti Ti Ti Ti Ti Ti Ti Ti Ti Ti Ti Ti N N N N N N N N N N N N N N N N N N N N N N N N N N N N N N N N N N N N N N N N N N N N N N N N N N N N N N N N N N N N N N N N N N N N N N N N N N N N N N N N N N N N N N N N O", "lowest_form_A": [[2.24, 3.29, 1.51], [0.75, 2.26, 26.55], [5.24, 3.29, 1.51], [3.74, 2.26, 26.55], [8.23, 3.29, 1.51], [6.73, 2.26, 26.55], [11.22, 3.29, 1.51], [9.73, 2.26, 26.55], [14.22, 3.29, 1.51], [12.72, 2.26, 26.55], [0.75, 2.04, 0.84], [2.24, 3.51, 26.06], [3.74, 2.04, 0.84], [5.24, 3.51, 26.06], [6.73, 2.04, 0.84], [8.23, 3.51, 26.06], [9.73, 2.04, 0.84], [11.22, 3.51, 26.06], [12.72, 2.04, 0.84], [14.22, 3.51, 26.06], [0.75, 0.98, 2.57], [3.74, 3.74, 3.98], [2.24, 1.49, 5.17], [2.25, 4.19, 6.47], [0.75, 1.93, 7.76], [3.74, 4.62, 9.06], [2.24, 2.44, 10.29], [0.76, 0.2, 11.53], [3.74, 2.74, 12.75], [2.2, 1.63, 15.3], [3.73, 4.02, 16.4], [0.74, 1.22, 17.75], [2.24, 3.47, 18.95], [2.24, 0.76, 20.23], [3.74, 3.03, 21.54], [0.75, 0.35, 22.83], [2.24, 2.52, 24.07], [3.74, 4.77, 25.29], [3.74, 0.98, 2.57], [6.73, 3.74, 3.98], [5.24, 1.49, 5.17], [5.24, 4.19, 6.47], [3.74, 1.93, 7.76], [6.74, 4.62, 9.05], [5.24, 2.44, 10.29], [3.74, 0.2, 11.54], [6.76, 2.74, 12.78], [5.28, 1.62, 15.32], [6.74, 3.98, 16.36], [3.75, 1.21, 17.75], [5.24, 3.46, 18.95], [5.23, 0.77, 20.25], [6.73, 3.03, 21.54], [3.74, 0.35, 22.83], [5.24, 2.52, 24.07], [6.73, 4.77, 25.29], [6.73, 0.98, 2.57], [9.73, 3.74, 3.98], [8.23, 1.49, 5.17], [8.23, 4.19, 6.47], [6.73, 1.94, 7.77], [9.73, 4.61, 9.06], [8.23, 2.44, 10.29], [6.74, 0.21, 11.52], [9.72, 2.69, 12.74], [8.2, 1.64, 15.27], [9.73, 4.03, 16.45], [6.75, 1.22, 17.75], [8.23, 3.46, 18.95], [8.23, 0.78, 20.24], [9.73, 3.03, 21.54], [6.73, 0.34, 22.82], [8.23, 2.52, 24.07], [9.73, 4.77, 25.29], [9.73, 0.98, 2.57], [12.72, 3.74, 3.98], [11.22, 1.49, 5.17], [11.22, 4.19, 6.47], [9.73, 1.93, 7.76], [12.72, 4.62, 9.06], [11.22, 2.43, 10.29], [9.73, 0.19, 11.52], [12.7, 2.73, 12.78], [11.26, 1.64, 15.26], [12.71, 3.97, 16.36], [9.72, 1.23, 17.73], [11.22, 3.47, 18.95], [11.22, 0.77, 20.23], [12.72, 3.03, 21.54], [9.73, 0.34, 22.82], [11.22, 2.52, 24.07], [12.72, 4.77, 25.29], [12.72, 0.98, 2.57], [15.71, 3.74, 3.98], [14.22, 1.49, 5.17], [14.22, 4.19, 6.47], [12.72, 1.94, 7.77], [15.71, 4.62, 9.05], [14.21, 2.44, 10.29], [12.72, 0.21, 11.53], [15.71, 2.72, 12.76], [14.21, 1.66, 15.29], [15.72, 3.99, 16.35], [12.71, 1.22, 17.74], [14.21, 3.47, 18.95], [14.22, 0.77, 20.25], [15.71, 3.03, 21.54], [12.72, 0.35, 22.82], [14.22, 2.52, 24.07], [15.71, 4.77, 25.29], [3.74, 4.62, 2.03], [2.24, 2.39, 3.27], [0.75, 0.13, 4.56], [3.74, 2.82, 5.87], [2.24, 0.58, 7.12], [2.25, 3.3, 8.38], [0.75, 1.03, 9.69], [3.74, 3.75, 10.97], [2.25, 1.47, 12.29], [0.75, 0.32, 15.8], [2.24, 2.57, 17.05], [3.74, 4.83, 18.33], [0.74, 2.14, 19.64], [2.24, 4.38, 20.89], [2.24, 1.66, 22.15], [3.74, 3.93, 23.46], [0.75, 1.21, 24.75], [6.73, 4.63, 2.03], [5.24, 2.39, 3.27], [3.74, 0.13, 4.56], [6.73, 2.82, 5.87], [5.24, 0.58, 7.11], [5.24, 3.3, 8.38], [3.74, 1.03, 9.69], [6.74, 3.76, 10.97], [5.23, 1.47, 12.28], [6.71, 2.91, 14.64], [3.73, 0.32, 15.78], [5.24, 2.57, 17.05], [6.73, 4.83, 18.34], [3.74, 2.14, 19.64], [5.24, 4.38, 20.89], [5.24, 1.67, 22.16], [6.73, 3.93, 23.46], [3.74, 1.21, 24.75], [9.73, 4.63, 2.03], [8.23, 2.39, 3.27], [6.73, 0.13, 4.56], [9.73, 2.82, 5.87], [8.23, 0.58, 7.11], [8.23, 3.3, 8.38], [6.73, 1.03, 9.68], [9.73, 3.75, 10.99], [8.24, 1.45, 12.3], [6.74, 0.33, 15.8], [8.23, 2.58, 17.03], [9.73, 4.82, 18.34], [6.73, 2.14, 19.64], [8.23, 4.38, 20.89], [8.23, 1.67, 22.16], [9.72, 3.93, 23.46], [6.73, 1.21, 24.75], [12.72, 4.63, 2.03], [11.22, 2.39, 3.27], [9.73, 0.13, 4.56], [12.72, 2.82, 5.87], [11.22, 0.58, 7.11], [11.22, 3.3, 8.38], [9.73, 1.03, 9.68], [12.72, 3.76, 10.97], [11.22, 1.45, 12.31], [12.71, 2.92, 14.64], [9.73, 0.34, 15.77], [11.22, 2.58, 17.03], [12.72, 4.83, 18.34], [9.73, 2.14, 19.64], [11.22, 4.38, 20.89], [11.22, 1.67, 22.15], [12.72, 3.93, 23.46], [9.73, 1.21, 24.75], [15.71, 4.62, 2.03], [14.22, 2.39, 3.27], [12.72, 0.13, 4.56], [15.71, 2.82, 5.87], [14.22, 0.58, 7.11], [14.22, 3.3, 8.38], [12.72, 1.03, 9.69], [15.71, 3.76, 10.97], [14.22, 1.46, 12.28], [15.74, 2.91, 14.64], [12.7, 0.33, 15.8], [14.22, 2.57, 17.05], [15.72, 4.83, 18.33], [12.72, 2.14, 19.64], [14.22, 4.38, 20.89], [14.21, 1.67, 22.16], [15.71, 3.93, 23.46], [12.72, 1.21, 24.75], [3.74, 2.9, 14.65]], "top_of_the_easiest_route_A": [[2.24, 3.29, 1.51], [0.75, 2.26, 26.55], [5.24, 3.29, 1.51], [3.74, 2.26, 26.55], [8.23, 3.29, 1.51], [6.73, 2.26, 26.55], [11.22, 3.29, 1.51], [9.73, 2.26, 26.55], [14.22, 3.29, 1.51], [12.72, 2.26, 26.55], [0.75, 2.04, 0.84], [2.24, 3.51, 26.06], [3.74, 2.04, 0.84], [5.24, 3.51, 26.06], [6.73, 2.04, 0.84], [8.23, 3.51, 26.06], [9.73, 2.04, 0.84], [11.22, 3.51, 26.06], [12.72, 2.04, 0.84], [14.22, 3.51, 26.06], [0.74, 0.98, 2.57], [3.74, 3.76, 3.98], [2.24, 1.5, 5.18], [2.24, 4.21, 6.48], [0.74, 1.96, 7.77], [3.73, 4.64, 9.06], [2.24, 2.48, 10.32], [0.75, 0.23, 11.53], [3.72, 2.8, 12.85], [2.2, 1.55, 15.25], [3.77, 3.97, 16.32], [0.79, 1.2, 17.74], [2.26, 3.46, 18.91], [2.26, 0.75, 20.24], [3.75, 3.01, 21.53], [0.76, 0.33, 22.82], [2.25, 2.51, 24.06], [3.74, 4.76, 25.29], [3.74, 0.98, 2.57], [6.73, 3.76, 3.98], [5.23, 1.5, 5.18], [5.23, 4.21, 6.48], [3.73, 1.96, 7.77], [6.72, 4.65, 9.06], [5.21, 2.48, 10.32], [3.72, 0.25, 11.56], [6.69, 2.77, 12.77], [5.26, 1.56, 15.26], [6.77, 3.93, 16.4], [3.74, 1.2, 17.72], [5.23, 3.44, 18.94], [5.25, 0.75, 20.24], [6.74, 3.01, 21.54], [3.74, 0.33, 22.82], [5.24, 2.51, 24.06], [6.74, 4.76, 25.29], [6.73, 0.98, 2.57], [9.72, 3.76, 3.98], [8.22, 1.5, 5.18], [8.22, 4.21, 6.48], [6.72, 1.96, 7.77], [9.72, 4.65, 9.06], [8.21, 2.48, 10.3], [6.71, 0.24, 11.54], [9.71, 2.73, 12.77], [8.14, 1.68, 15.22], [9.77, 3.9, 16.35], [6.74, 1.18, 17.74], [8.24, 3.44, 18.94], [8.24, 0.74, 20.24], [9.74, 3.01, 21.52], [6.74, 0.33, 22.82], [8.23, 2.51, 24.07], [9.73, 4.76, 25.29], [9.72, 0.98, 2.57], [12.71, 3.76, 3.98], [11.22, 1.5, 5.18], [11.22, 4.21, 6.48], [9.71, 1.96, 7.77], [12.71, 4.65, 9.06], [11.21, 2.48, 10.29], [9.71, 0.23, 11.52], [12.72, 2.75, 12.76], [11.27, 1.56, 15.21], [12.71, 3.92, 16.35], [9.73, 1.21, 17.81], [11.24, 3.45, 18.95], [11.23, 0.74, 20.24], [12.72, 3.01, 21.54], [9.73, 0.34, 22.83], [11.23, 2.51, 24.07], [12.72, 4.77, 25.29], [12.72, 0.98, 2.57], [15.71, 3.76, 3.98], [14.21, 1.5, 5.18], [14.21, 4.21, 6.48], [12.71, 1.96, 7.76], [15.7, 4.65, 9.06], [14.21, 2.47, 10.29], [12.7, 0.23, 11.53], [15.69, 2.74, 12.77], [14.23, 1.61, 15.28], [15.66, 3.88, 16.37], [12.73, 1.19, 17.75], [14.24, 3.46, 18.95], [14.22, 0.74, 20.25], [15.72, 3.01, 21.54], [12.72, 0.33, 22.82], [14.22, 2.51, 24.07], [15.71, 4.76, 25.29], [3.74, 4.63, 2.03], [2.24, 2.39, 3.27], [0.74, 0.14, 4.56], [3.73, 2.84, 5.87], [2.24, 0.6, 7.12], [2.24, 3.32, 8.4], [0.74, 1.06, 9.69], [3.72, 3.79, 11.02], [2.24, 1.51, 12.33], [0.78, 0.27, 15.81], [2.27, 2.56, 16.98], [3.76, 4.79, 18.3], [0.76, 2.11, 19.64], [2.25, 4.36, 20.88], [2.25, 1.65, 22.15], [3.74, 3.92, 23.46], [0.75, 1.2, 24.75], [6.73, 4.63, 2.03], [5.23, 2.39, 3.27], [3.74, 0.14, 4.56], [6.72, 2.84, 5.87], [5.23, 0.6, 7.12], [5.23, 3.32, 8.39], [3.73, 1.07, 9.7], [6.72, 3.8, 10.97], [5.2, 1.52, 12.32], [6.74, 2.88, 14.67], [3.74, 0.28, 15.78], [5.23, 2.54, 17.01], [6.75, 4.81, 18.35], [3.75, 2.11, 19.62], [5.25, 4.36, 20.88], [5.24, 1.65, 22.15], [6.74, 3.92, 23.46], [3.74, 1.2, 24.75], [9.72, 4.63, 2.03], [8.23, 2.39, 3.27], [6.73, 0.14, 4.56], [9.72, 2.84, 5.87], [8.22, 0.6, 7.12], [8.22, 3.32, 8.39], [6.72, 1.07, 9.7], [9.72, 3.79, 10.98], [8.2, 1.5, 12.3], [9.74, 2.74, 14.67], [6.75, 0.28, 15.78], [8.24, 2.52, 17.04], [9.75, 4.79, 18.32], [6.74, 2.11, 19.63], [8.24, 4.37, 20.89], [8.24, 1.65, 22.15], [9.73, 3.92, 23.45], [6.74, 1.2, 24.75], [12.72, 4.63, 2.03], [11.22, 2.39, 3.27], [9.72, 0.14, 4.56], [12.71, 2.84, 5.87], [11.21, 0.6, 7.12], [11.21, 3.32, 8.38], [9.71, 1.06, 9.69], [12.7, 3.8, 10.97], [11.22, 1.51, 12.25], [12.72, 2.83, 14.64], [11.24, 2.51, 17.04], [12.73, 4.8, 18.33], [9.74, 2.11, 19.63], [11.23, 4.37, 20.89], [11.23, 1.65, 22.15], [12.72, 3.92, 23.46], [9.73, 1.2, 24.75], [15.71, 4.63, 2.03], [14.21, 2.39, 3.27], [12.71, 0.14, 4.56], [15.7, 2.84, 5.87], [14.21, 0.6, 7.12], [14.2, 3.32, 8.39], [12.71, 1.06, 9.69], [15.7, 3.8, 10.98], [14.2, 1.49, 12.27], [15.73, 2.86, 14.64], [12.8, 0.3, 15.86], [14.24, 2.55, 17.05], [15.72, 4.81, 18.33], [12.73, 2.12, 19.64], [14.22, 4.36, 20.89], [14.22, 1.65, 22.15], [15.72, 3.92, 23.46], [12.72, 1.2, 24.75], [2.93, 4.77, 14.79]]}, "run_times": ["search for forms and paths on the learned potential PET-MAD (199 atoms): 9,655 s on 16 vCPUs (AMD EPYC).", "r²SCAN relaxations of forms, paths and saddles in the DFT code, 14 runs (199 atoms): 20 to 231 s each on one H100.", "force constants on the learned potential PET-MAD, from which DFT's optimiser starts, 11 runs (199 atoms): 49 to 313 s each on 8 vCPUs (AMD EPYC, Intel Xeon).", "search for forms and paths on the learned potential PET-MAD, 11 runs (127 to 199 atoms): 2 to 2,775 s each on 8 vCPUs (AMD EPYC, Intel Xeon).", "r²SCAN single point, with a search for lower electronic states, in the DFT code, 12 runs (199 to 200 atoms): 73 to 119 s each on one H100.", "PBEsol stresses of the perfect crystal, for its lattice, in the DFT code (2 atoms): 5 s on 16 vCPUs (AMD EPYC).", "PBEsol single point, with a search for lower electronic states, in the DFT code, 7 runs (199 to 200 atoms): 35 to 62 s each on one H100.", "RPBE stresses of the perfect crystal, for its lattice, in the DFT code (2 atoms): 5 s on 16 vCPUs (AMD EPYC).", "RPBE single point, with a search for lower electronic states, in the DFT code, 7 runs (199 to 200 atoms): 35 to 54 s each on one H100.", "r²SCAN relaxations of forms, paths and saddles in the DFT code, 5 runs (127 atoms): 209 to 949 s each on 8 vCPUs (AMD EPYC).", "r²SCAN single point, with a search for lower electronic states, in the DFT code, 6 runs (127 atoms): 27 to 42 s each on one H200.", "PBEsol single point, with a search for lower electronic states, in the DFT code, 3 runs (127 atoms): 20 to 25 s each on one H200.", "RPBE single point, with a search for lower electronic states, in the DFT code, 3 runs (127 atoms): 20 to 25 s each on one H200.", "r²SCAN single point, with a search for lower electronic states, in the DFT code (128 atoms): 276 s on 16 vCPUs (AMD EPYC).", "PBEsol single point, with a search for lower electronic states, in the DFT code (128 atoms): 163 s on 16 vCPUs (AMD EPYC).", "RPBE single point, with a search for lower electronic states, in the DFT code (128 atoms): 169 s on 16 vCPUs (AMD EPYC)."]}